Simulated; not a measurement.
{"formula": "YTiF7", "space_group": "P2_1/c", "property": "band gap", "method": {"name": "HSE06, without phonons or spin–orbit coupling, but for the values that name the coupling", "program": "dft", "known_error": "We have no test on such crystals, and in our tests on other compounds of early transition metals HSE06 was usually wider than the measured gap, mostly an edge of absorption, by 0.4 to 1.0 eV."}, "notes": ["Coordinates of k are in the reciprocal axes of the conventional cell."], "structure": {"cell": {"a": 8.75, "b": 5.441, "c": 11.759, "beta": 117.89}, "sites": [["Y", "4e", 0.1874, 0.2405, 0.2648], ["Ti", "4e", 0.2744, 0.7436, 0.0437], ["F", "4e", 0.0335, 0.5961, 0.7282], ["F", "4e", 0.0346, 0.7386, 0.9486], ["F", "4e", 0.2576, 0.5466, 0.1696], ["F", "4e", 0.2702, 0.0179, 0.1374], ["F", "4e", 0.2807, 0.0441, 0.4568], ["F", "4e", 0.2902, 0.5553, 0.4218], ["F", "4e", 0.4847, 0.2291, 0.3622]], "relaxed_in": "r²SCAN", "starting_structure": "a guess, made by putting other elements into another crystal's structure, and relaxing or resizing it with learned potentials"}, "values": {"band_gap_eV": 6.6, "gap_type": "direct", "valence_top_at": "Γ", "conduction_bottom_at": "Γ", "least_direct_gap_eV": 6.6, "band_gap_with_spin_orbit_eV": 6.59}, "ground_state": {"method": "r²SCAN", "program": "dft", "energy_above_hull_meV_per_atom": 0, "band_gap_eV": 4.95, "magnetic_order": "none"}, "notes_on_the_results": {"notes": ["The conduction bands are as low at the zone-boundary point k = (0.5, 0, 0), to within 0.01 eV.", "The gap with spin–orbit coupling is HSE06's, less the 0.01 eV that the coupling takes from the gap in r²SCAN on this structure."]}, "run_times": {"this_property": ["HSE06 single point with band energies (36 atoms, 12 k-points, bands at 6 k-points): 28 s on 16 vCPUs (AMD EPYC).", "r²SCAN+SOC single point with band energies (36 atoms, 24 k-points, with a search for the band edges over many further k-points): 29 s on 16 vCPUs (AMD EPYC).", "Together these used 15 vCPU-minutes.", "Of these, the runs added for a study of the band edges with spin–orbit coupling (methods run: r²SCAN+SOC) used 7.7 vCPU-minutes.", "A calculation may also rest on runs that weren't added for it."]}}